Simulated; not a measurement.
{"material": "P4/mmm CoPt(101) on I4₁/amd NbBO₄(110)", "family": "metals on semiconductors and insulators", "design": {"substrate": "NbBO4", "film": "CoPt", "fit": 1}, "method": "One abrupt interface between two stoichiometric slabs in vacuum, at 0 K, with the film strained to the substrate. Indices are on the axes of each space group's standard setting. Each crystal was relaxed beforehand in r²SCAN+rVV10 in VASP. The learned potential PET-MAD ranked its faces and endings, and with D3 chose the arrangement, and but for magnetic metals and some other magnets set the film's thinning and inner displacements and each slab's far face, which DFT holds as they are. r²SCAN+rVV10 in our DFT code (PAW, 480 eV, dipole correction) relaxed up to 6 Å on each side of the interface, and the same atoms of each slab alone, for up to three pairs of endings. The values are those of the pair with the highest work of separation less the cost of its two cuts, which is the potential's less what the bare slabs gain in DFT. That pair's bare substrate is then looked up in a table, made once beforehand, of the slabs that this library's calculations relaxed for the same cut of that face. The lowest in the same cell and on the same k-mesh is taken, unless one on another mesh, or in a smaller cell that tiles this one, is clearly lower. Any with more paired anions is passed over. The table's slab is run as it stands, in this cell and on this k-mesh, and here it's 0.08 J/m² lower than the search's own. So the work of separation, the substrate's bare levels and the dipole are that slab's. The bare film is the search's own, and may not be its lowest. The field that carries the joined cell's band edges to the interface is still fitted with the search's own slab. Band edges are those of the unstrained bulk crystals in HSE06, plus any spin–orbit shift, lined up by the atoms' potentials in each slab's middle, and followed to the interface along any field there. The spin–orbit shifts of NbBO₄ are from r²SCAN in VASP.", "check_against_measurements": {"summary": "The barriers were compared with published measurements on 249 pairs, whatever face was measured and with a pair's two barriers related by its measured gap, and were 0.45 eV off for electrons and 0.53 for holes (root mean square), with the largest misses on wide gaps. Their differences between two substrates under one metal beat predicting none, though for electrons only narrowly without the gaps of over 5 eV, but those between two metals on one substrate didn't: they were 0.44 eV off against 0.38, though 70% of those measured at 0.2 eV or more had the right sign. The works were compared with those of 62 pairs, mostly from liquid drops on ceramics or glass and then raised by 28% (the median by which the solid metals' calculated surface energies exceed their liquids' measured surface tensions), and were 0.76 J/m² too high on average, most of all on nitrides, SiC and diamond, and their differences were worse than predicting none (1.04 against 0.54 J/m²). The dipole is unchecked. Where two metals' barriers were calculated to differ by 0.65 eV or more, the measured difference was typically a third of that, so a ranking of metals is the calculation's, and may not hold in real contacts. The 25 electron barriers that were calculated at 0.6 eV or less, with 1.5 eV or more for holes, were 0.5 eV too low on average. About a fifth of the library was added after this comparison: most of its magnets, ordered alloys and semimetals, every crystal of over 24 atoms, and those with Pr, Nd or a noble gas. Eleven electron barriers with those metals, seven of them Cr's, were then 0.77 eV off, or 0.43 without Cr on BN, which was 2.2 eV too low. Three more were stopped unfinished.", "properties": {"electron barrier": {"bar": "missed, with an error in a change of substrate of 0.63 eV, against a bar of 0.40 and 1.31 for predicting no change", "least_change_taken_as_resolved": "0.65 eV"}, "hole barrier": {"bar": "missed, with an error in a change of substrate of 0.80 eV, against a bar of 0.40 and 1.71 for predicting no change", "least_change_taken_as_resolved": "0.8 eV"}}, "failed": {"a barrier's change between two metals on one substrate": "an error of 0.44 eV, against a bar of 0.40 and 0.38 for predicting no change", "work of separation": "an error in a change of 1.04 J/m², against a bar of 0.45 and 0.54 for predicting no change"}}, "known_limit": "Against measurements of liquid metals on crystals with a gap, this method's works of separation did worse than predicting no change. They are those of ideal, clean faces, and can be many times the measured ones, above all on diamond, SiC and nitrides.", "warnings": ["Nothing tests how far the two crystals would react in time, or whether this interface could be grown. Other faces, endings or oxygen contents can give very different values."], "caution": "Some of these results are doubtful; see the notes after them.", "substrate": {"formula": "NbBO4", "space_group": "I4_1/amd", "lattice_lengths_A": [6.216, 6.216, 5.482], "face": "(110)", "cells_in_the_ending": 1, "outer_planes_before_relaxing": "O₂, NbB at 0.8 Å, O₂ at 1.6 Å, O₂ at 2.2 Å", "on_the_relaxed_bare_face": "each element's outermost atom lies at a depth of 0.0 Å for O, 1.4 Å for Nb and 1.6 Å for B", "hse06_gap_eV": 4.3, "r2scan_rvv10_gap_without_spin_orbit_coupling_eV": 3.18, "spin_orbit_coupling_included": true, "bare_ionisation_energy_eV": 10.27, "bare_electron_affinity_eV": 5.97}, "film": {"formula": "CoPt", "space_group": "P4/mmm", "lattice_lengths_A": [2.672, 2.672, 3.711], "face": "(101)", "cells_in_the_ending": 1, "outer_planes_before_relaxing": "CoPt, CoPt at 2.2 Å", "on_the_relaxed_bare_face": "each element's outermost atom lies at a depth of 0.0 Å for Pt and 0.0 Å for Co", "note": "The lattice lengths are the unstrained crystal's, and the bare levels the strained film's.", "bare_work_function_eV": 5.14}, "fit": "2 cells of CoPt(101) on 1 of NbBO₄(110), with [11-1] along [1-1-1], in 24.1 Å² and 72 atoms; the film is strained by +2.6% and −3.9% in the plane and +0.7% along its normal", "values": {"electron_barrier_eV": 0.79, "hole_barrier_eV": 3.51, "work_of_separation_J_per_m2": 1.31, "shortest_distance_across_A": 1.94, "interface_dipole_eV": -1.62}, "standard_errors": {}, "definitions": {"electron_barrier_eV": "The substrate's conduction edge less the Fermi level.", "hole_barrier_eV": "The Fermi level less the substrate's valence edge.", "work_of_separation_J_per_m2": "The energy to part the interface into two relaxed slabs, with the film still strained.", "shortest_distance_across_A": "The shortest distance between an atom of the substrate and one of the film.", "interface_dipole_eV": "How far joining raises the film's levels against the substrate's, from where a common vacuum level puts them."}, "search": ["the learned potential PET-MAD, with D3's dispersion, relaxed 32 placings, and has a work of separation of 1.64 J/m² for this one, against its own bare slabs", "NbBO₄ ends, before relaxing and in one cell of its face, in O₂, NbB at 0.8 Å, O₂ at 1.6 Å, O₂ at 2.2 Å", "CoPt ends, before relaxing and in one cell of its face, in CoPt, CoPt at 2.2 Å", "CoPt's (101) is (111) on the fcc-like axes that are often used for it", "the potential has no spin, and was given Ni in place of Co", "in the search, ferromagnetic CoPt kept its bulk's structure throughout"], "other_endings": [], "bonding": "shortest distance across 1.94 Å (Co–O, the film's atom first); contacts within 1.17 times their covalent radii and 0.7 Å of both atoms' shortest: Co–O 8.3 per nm² at 1.94–2.24 Å, Pt–O 4.1 per nm² at 2.10 Å, Co–Nb 4.1 per nm² at 2.78 Å, Pt–Nb 4.1 per nm² at 2.97 Å", "structure": {"cell_A": [[5.18, 0.0, 0.0], [-2.279, 4.652, 0.0], [0.0, 0.0, 43.2]], "symbols": "O O Nb B O O O O Nb B O O O O Nb B O O O O Nb B O O O O Nb B O O O O Nb B O O O O Nb B O O O O Nb B O O Co Pt Co Pt Co Pt Co Pt Co Pt Co Pt Co Pt Co Pt Co Pt Co Pt Co Pt Co Pt", "substrate_atoms": 48, "positions_from_the_learned_potential_A": [[3.9, 1.04, 6.71], [-0.98, 3.6, 6.7], [2.59, 0.0, 7.67], [4.04, 2.32, 7.45], [2.8, 2.06, 8.31], [0.09, 2.6, 8.33], [1.19, 0.37, 9.03], [1.71, 4.28, 9.04], [1.45, 2.33, 9.79], [5.18, 0.0, 9.82], [-0.15, 1.22, 10.6], [3.06, 3.43, 10.59], [0.47, 3.43, 11.21], [2.43, 1.23, 11.21], [4.04, 2.33, 11.99], [0.31, 4.65, 11.99], [-0.86, 4.25, 12.78], [3.76, 0.4, 12.78], [2.62, 2.72, 13.4], [0.28, 1.93, 13.4], [-2.28, 4.65, 14.19], [1.45, 2.33, 14.19], [1.29, 3.55, 14.98], [1.61, 1.1, 14.98], [4.2, 1.1, 15.6], [-1.3, 3.55, 15.6], [2.59, 0.0, 16.39], [4.04, 2.33, 16.39], [2.87, 1.93, 17.17], [0.03, 2.72, 17.17], [1.17, 0.4, 17.8], [1.73, 4.25, 17.8], [1.45, 2.33, 18.58], [-2.28, 4.65, 18.58], [-0.17, 1.23, 19.36], [3.06, 3.43, 19.37], [0.47, 3.43, 20.0], [2.42, 1.23, 20.02], [-1.14, 2.33, 20.77], [0.31, 4.65, 20.8], [-0.85, 4.24, 21.6], [3.77, 0.4, 21.58], [2.68, 2.7, 22.23], [0.28, 1.9, 22.16], [5.17, 0.0, 22.98], [1.45, 2.3, 22.94], [1.24, 3.55, 23.65], [1.59, 1.1, 23.74], [-0.84, 2.86, 36.5], [0.3, 0.53, 36.5], [0.44, 2.06, 34.32], [3.03, 2.06, 34.32], [1.71, 1.27, 32.14], [4.3, 1.27, 32.14], [-0.75, 2.8, 29.95], [0.39, 0.47, 29.95], [0.53, 2.01, 27.77], [3.12, 2.01, 27.77], [3.25, 3.54, 25.58], [4.39, 1.21, 25.58], [2.89, 0.53, 36.5], [1.75, 2.86, 36.5], [1.89, 4.39, 34.32], [-0.7, 4.39, 34.32], [3.16, 3.59, 32.14], [0.57, 3.59, 32.14], [2.98, 0.47, 29.95], [1.84, 2.8, 29.95], [1.98, 4.33, 27.77], [-0.61, 4.33, 27.77], [1.8, 1.21, 25.58], [0.66, 3.54, 25.58]], "relaxed_positions_A": [[3.9, 1.04, 6.71], [-0.98, 3.6, 6.7], [2.59, 0.0, 7.67], [4.04, 2.32, 7.45], [2.8, 2.06, 8.31], [0.09, 2.6, 8.33], [1.19, 0.37, 9.03], [1.71, 4.28, 9.04], [1.45, 2.33, 9.79], [5.18, 0.0, 9.82], [-0.15, 1.22, 10.6], [3.06, 3.43, 10.59], [0.47, 3.43, 11.21], [2.43, 1.23, 11.21], [4.04, 2.33, 11.99], [0.31, 4.65, 11.99], [-0.86, 4.25, 12.78], [3.76, 0.4, 12.78], [2.62, 2.72, 13.4], [0.28, 1.93, 13.4], [-2.28, 4.65, 14.19], [1.45, 2.33, 14.19], [1.29, 3.55, 14.98], [1.61, 1.1, 14.98], [4.2, 1.1, 15.6], [-1.3, 3.55, 15.6], [2.59, 0.0, 16.39], [4.04, 2.33, 16.39], [2.87, 1.93, 17.17], [0.03, 2.72, 17.17], [1.17, 0.4, 17.8], [1.73, 4.25, 17.8], [1.45, 2.33, 18.58], [-2.28, 4.65, 18.58], [-0.15, 1.22, 19.38], [3.07, 3.42, 19.36], [0.51, 3.43, 20.02], [2.46, 1.23, 20.0], [-1.11, 2.34, 20.78], [0.34, 4.66, 20.8], [-0.84, 4.27, 21.56], [3.77, 0.42, 21.61], [2.69, 2.72, 22.18], [0.28, 1.98, 22.25], [5.21, 0.02, 22.98], [1.53, 2.27, 22.97], [1.5, 3.45, 23.84], [1.67, 1.03, 23.7], [-1.18, 2.96, 36.49], [-0.04, 0.63, 36.49], [0.09, 2.16, 34.31], [2.68, 2.16, 34.31], [1.36, 1.37, 32.12], [3.95, 1.37, 32.12], [-1.06, 2.84, 29.96], [0.11, 0.53, 29.94], [0.27, 1.94, 27.7], [2.86, 2.01, 27.76], [3.01, 3.51, 25.5], [4.18, 1.19, 25.5], [2.55, 0.63, 36.49], [1.41, 2.96, 36.49], [1.54, 4.49, 34.31], [-1.05, 4.49, 34.31], [2.81, 3.7, 32.12], [0.22, 3.7, 32.12], [2.7, 0.57, 29.95], [1.53, 2.88, 29.93], [1.79, 4.38, 27.72], [-0.81, 4.29, 27.81], [1.54, 1.1, 25.64], [0.44, 3.5, 25.65]], "largest_force_eV_per_A": 0.045}, "notes_on_the_results": {"warnings": ["Alone, the slab of NbBO₄ has rearranged, moving an atom of O by 1.3 Å. Its bare levels are that slab's, and the work is measured against it.", "The method joins the film to the table's slab again only where under 0.5 J/m² of work is left, so this joined cell is the search's own, and may not be the lowest. A lower one would have a higher work, and could have another line-up and dipole.", "The comparison with measurements had each search's own bare slabs and joined cell, so it doesn't test a work that is found this way."]}, "run_times": ["structure search with the learned potential PET-MAD and D3 (72 atoms): 209 s on 16 vCPUs (AMD EPYC).", "r²SCAN+rVV10 potentials and edges of a bulk crystal in our DFT code (12 atoms): 6 s on 16 vCPUs (AMD EPYC).", "HSE06 band edges of a bulk crystal in our DFT code (12 atoms): 11 s on 16 vCPUs (AMD EPYC).", "r²SCAN+rVV10 relaxation of a slab in our DFT code, 4 runs (24 to 72 atoms): 36 to 3,298 s each on 16 vCPUs (AMD EPYC).", "r²SCAN+rVV10 single point of a slab in our DFT code, 3 runs (24 to 72 atoms): 51 to 937 s each on 16 vCPUs (AMD EPYC, Intel Xeon).", "r²SCAN+rVV10 single point of the table's slab in our DFT code (48 atoms): 86 s on 16 vCPUs (Intel Xeon).", "HSE06 band edges of NbBO₄, at listed points and over the zone, in our DFT code (12 atoms): 21 s on 16 vCPUs (AMD EPYC)."]}